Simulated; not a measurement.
{"formula": "Ba2YAlSe5", "space_group": "P-1", "property": "band gap", "method": {"name": "HSE06, without phonons or spin–orbit coupling, but for the values that name the coupling", "program": "dft", "known_error": "In our tests on 150 semiconductors to which it gave 1 to 4 eV, HSE06 missed the measured gap by 0.3 eV on average, and was up to about 1 eV too narrow in ionic ones."}, "notes": ["HSE06's band edges were sought on its k-mesh, at points where the ground state's bands lie at or near their edges, and where its own levels pointed to a narrower gap. So a place that symmetry doesn't fix is usually taken from those bands, and is only rough.", "In our tests on 16 gaps under 4 eV, HSE06 with the coupling was 0.2 eV narrower than measured on average, and it can be 1 eV narrower in an ionic crystal.", "Coordinates of k are in the reciprocal axes of the conventional cell."], "structure": {"cell": {"a": 7.293, "b": 8.683, "c": 9.424, "alpha": 103.57, "beta": 102.9, "gamma": 107.46}, "sites": [["Ba", "2i", 0.1308, 0.4759, 0.2893], ["Ba", "2i", 0.1627, 0.991, 0.2951], ["Y", "2i", 0.4977, 0.2295, 0.998], ["Al", "2i", 0.3044, 0.3717, 0.6899], ["Se", "2i", 0.008, 0.7582, 0.5057], ["Se", "2i", 0.2037, 0.9108, 0.9453], ["Se", "2i", 0.2117, 0.4076, 0.9252], ["Se", "2i", 0.4815, 0.6499, 0.6876], ["Se", "2i", 0.488, 0.1866, 0.6852]], "relaxed_in": "r²SCAN+rVV10", "starting_structure": "a guess, made by putting other elements into another crystal's structure, and relaxing or resizing it with learned potentials"}, "values": {"band_gap_eV": 2.53, "gap_type": "indirect", "valence_top_at": "Γ", "conduction_bottom_at": "zone-boundary point k = (0.5, 0, −0.5)", "least_direct_gap_eV": 2.82, "least_direct_gap_at": "near k = (−0.49, 0.02, 0.39)", "band_gap_with_spin_orbit_eV": 2.44}, "ground_state": {"method": "r²SCAN+rVV10", "program": "dft", "energy_above_hull_meV_per_atom": 0, "band_gap_eV": 2.07, "magnetic_order": "none"}, "notes_on_the_results": {"notes": ["The gap with spin–orbit coupling is HSE06's, less the 0.09 eV that the coupling takes from the gap in r²SCAN on this structure."]}, "run_times": {"this_property": ["HSE06 single point with band energies (18 atoms, 24 k-points, bands at 5 k-points): 42 s on 32 vCPUs (AMD EPYC).", "r²SCAN single point (18 atoms, 24 k-points): 19 s on 4 vCPUs (AMD EPYC).", "r²SCAN single point (18 atoms, 80 k-points): 17 s on 16 vCPUs (AMD EPYC).", "r²SCAN single point with band energies, 3 runs (18 atoms, 24 k-points): from 10 s (bands at 14 k-points) to 22 s (bands at 93 k-points) on 16 vCPUs (AMD EPYC), summing to 44 s.", "r²SCAN+SOC single point with band energies (18 atoms, 24 k-points, with a search for the band edges over many further k-points): 35 s on 16 vCPUs (AMD EPYC).", "Together these used 49 vCPU-minutes.", "Of these, the runs added for a study of the band edges with spin–orbit coupling (methods run: r²SCAN, r²SCAN+SOC) used 27 vCPU-minutes.", "A calculation may also rest on runs that weren't added for it."]}}